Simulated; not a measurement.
{"series": "Local modes of In_Hf–N_O in monoclinic HfO₂, by charge", "what_changes": "the charge", "about": "These values are gathered from the members' own records, and the series may have further members that aren't given here. A pair of members is compared in the methods that have both. The methods disagree on it if two put it in opposite orders, each by more than any stated margin, and it's otherwise too close to tell if one is within that margin. Signs are counted likewise. A percentage is null where the mean size is within the margin. Agreement between methods doesn't show that they're right.", "quantities": [{"quantity": "the harmonic wavenumber of the highest local vibrational mode of the defect's light atoms and their neighbours, in cm⁻¹", "methods_and_checks": ["Plane-wave PAW DFT in VASP, by finite displacements, in cells of 64 to 224 sites. Each method relaxes the defect itself, on one fixed lattice. A mode counts as local only outside the host's phonon bands, so a defect with none may still vibrate faster than one whose mode lies in a gap between them. Another method's value is for the mode that is highest in r²SCAN, though it may not be that method's own highest. It's r²SCAN's value times their ratio, which may be from a smaller cell or fewer k-points. A small v is a vacancy. For modes of heavier atoms, r²SCAN passed a check against 45 measured lines in semiconductors, with none in an oxide. It found no mode for one. Its harmonic values of the rest were 2.0% off on average and 9% at worst, and its changes between defects in one host were 8% off, with the right sign in 269 of the 270 that were over 3%. HSE06 was about 2% off, and PBEsol and RPBE 3 to 4% too low."], "members": [{"member": "+1", "note": "In r²SCAN it lies 17% above the host's phonon bands. The light atom with the largest share is N (56%), which is nearest to O at 1.41 Å and Hf at 2.14 Å.", "r²SCAN": 963.0, "HSE06": 1043.0, "PBEsol": 979.0, "RPBE": 946.0}, {"member": "+3", "note": "In r²SCAN it lies 36% above the host's phonon bands. The light atom with the largest share is N (61%), which is nearest to O at 1.35 Å and O at 1.38 Å.", "r²SCAN": 1113.0, "HSE06": 1192.0, "PBEsol": 1100.0, "RPBE": 1086.0}, {"member": "+4", "note": "In r²SCAN it lies 63% above the host's phonon bands. The light atom with the largest share is N (57%), which is nearest to O at 1.25 Å and O at 1.29 Å. Its form may be metastable in r²SCAN.", "r²SCAN": 1334.0, "HSE06": 1473.0, "PBEsol": 1316.0, "RPBE": 1287.0}], "agreement": {"margin": 10.0, "all methods": {"on_each_member's_sign": {"agree": 3, "disagree": 0}, "on_each_pair's_order": {"agree": 3, "disagree": 0}}, "HSE06 against r²SCAN": {"on_each_member's_sign": {"agree": 3, "disagree": 0}, "on_each_pair's_order": {"agree": 3, "disagree": 0}, "mean_difference": 99.3, "mean_absolute_difference_as_percent_of_the_mean_size": 8.7, "mean_absolute_difference_in_changes_between_members_as_percent_of_their_mean_size": 16.2}, "PBEsol against r²SCAN": {"on_each_member's_sign": {"agree": 3, "disagree": 0}, "on_each_pair's_order": {"agree": 3, "disagree": 0}, "mean_difference": -5.0, "mean_absolute_difference_as_percent_of_the_mean_size": 1.4, "mean_absolute_difference_in_changes_between_members_as_percent_of_their_mean_size": 9.2}, "RPBE against r²SCAN": {"on_each_member's_sign": {"agree": 3, "disagree": 0}, "on_each_pair's_order": {"agree": 3, "disagree": 0}, "mean_difference": -30.3, "mean_absolute_difference_as_percent_of_the_mean_size": 2.7, "mean_absolute_difference_in_changes_between_members_as_percent_of_their_mean_size": 8.1}}}]}